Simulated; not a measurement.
{"property": "energy of a planar fault", "host": "Ti", "host_structure": "hcp", "fault": "coherent twin boundary on (1 0 -1 1)", "series": ["The coherent twin boundary on (1 0 -1 1) in hcp crystals", "Planar faults in hcp Ti"], "definition": "The energy is the excess over the perfect crystal, for each unit of the fault's area. The crystal is mirrored across the boundary.", "method": "r²SCAN, with plane waves and PAW, in a periodic cell of 32 atoms with no vacuum, and two boundaries in its 36 Å. The learned potential PET-MAD relaxed 32 shaken starts, of which 28 covered the two sides' translations, and 4 in cells doubled in the plane. r²SCAN relaxed the ideal structure, the potential's lowest and a shake of the best, with the atoms and the cell's third vector free. No atom was added or removed. The plane waves faded out smoothly about a cutoff of 360 eV, with Gaussian smearing of 0.2 eV, and energies are taken to zero width. It was relaxed on 14×8×1 (generalised) k-points, and its energy is on 28×15×3. The DFT code's search for lower electronic states ran on each final structure, on the coarser mesh, and included magnetic ones. PBEsol, RPBE and LDA repeated it as single points on r²SCAN's structures, at 330, 330 and 330 eV. The structures were scaled by 0.989 for PBEsol, 1.011 for RPBE and 0.976 for LDA, which brings the pure host to that functional's own volume. There is no spin–orbit coupling, and no vibration or temperature. Neighbours are listed out to 3.51 Å, or to 1.22 times the nearest one's distance if that is more.", "known_errors": "Boundaries of this sort haven't been checked against measurements. Cells half as long again moved 14 faults' energies by 1.2 mJ/m² (0.5%) on average, and at most by 9 (2.5%). A search with about three times the starts changed none of 19 boundaries drawn at random. A metal's expansion is an estimate, corrected by the finer mesh's stress and a guessed stiffness, and can differ by 0.05 Å from its relaxed structure's.", "fault_energy_mJ_per_m2": {"r2SCAN": 133, "PBEsol": 123, "RPBE": 132, "LDA": 110}, "agreement": "The methods agree on the sign. They span 23, or 18% of their mean size.", "at_the_fault_r2SCAN": {"energy_for_each_cell_of_the_plane_meV": 128.6, "area_of_that_cell_ang2": 15.53, "on_the_coarser_mesh_mJ_per_m2": 131, "expansion_along_the_normal_ang": 0.1, "nearest_inequivalent_atoms": [{"element": "Ti", "height_ang": -4.66, "neighbours_ang": "1 Ti at 2.841, 1 Ti at 2.853, 2 Ti at 2.881, 2 Ti at 2.892, 2 Ti at 2.936, 4 Ti at 2.955"}, {"element": "Ti", "height_ang": -4.33, "neighbours_ang": "1 Ti at 2.841, 1 Ti at 2.856, 2 Ti at 2.876, 2 Ti at 2.892, 2 Ti at 2.926, 4 Ti at 2.936"}, {"element": "Ti", "height_ang": -2.42, "neighbours_ang": "1 Ti at 2.715, 1 Ti at 2.800, 2 Ti at 2.876, 2 Ti at 2.923, 2 Ti at 2.936, 2 Ti at 2.955, 2 Ti at 3.102"}, {"element": "Ti", "height_ang": -2.11, "neighbours_ang": "1 Ti at 2.800, 1 Ti at 2.853, 2 Ti at 2.870, 4 Ti at 2.925, 2 Ti at 2.936, 2 Ti at 2.982"}, {"element": "Ti", "height_ang": 0.0, "neighbours_ang": "2 Ti at 2.715, 1 Ti at 2.803, 4 Ti at 2.870, 2 Ti at 2.888, 2 Ti at 2.936"}, {"element": "Ti", "height_ang": 0.0, "neighbours_ang": "1 Ti at 2.803, 2 Ti at 2.888, 2 Ti at 2.936, 4 Ti at 2.982, 4 Ti at 3.102"}]}, "starts_on_the_coarser_mesh_r2SCAN": [{"start": "the ideal structure", "atoms": 32, "energy_mJ_per_m2": 131, "sideways_move_from_the_ideal_ang": 0.01, "ended": "as the one given"}, {"start": "the potential's lowest", "atoms": 32, "energy_mJ_per_m2": 131, "sideways_move_from_the_ideal_ang": 0.01}, {"start": "the potential's lowest", "atoms": 32, "energy_mJ_per_m2": 132, "sideways_move_from_the_ideal_ang": 2.45}, {"start": "a shake of the best", "atoms": 32, "energy_mJ_per_m2": 131, "sideways_move_from_the_ideal_ang": 0.0}], "perfect_crystal_r2SCAN": {"space_group": "P6_3/mmc (194)", "unstrained_cell_to_which_the_indices_refer": {"a_ang": 2.936, "b_ang": 2.936, "c_ang": 4.639, "alpha": 90.0, "beta": 90.0, "gamma": 120.0}, "bulk_modulus_at_fixed_shape_and_sites_GPa": 117, "atoms": [{"element": "Ti", "neighbours_ang": "6 Ti at 2.873, 6 Ti at 2.936"}]}, "structure_r2SCAN": {"space_group": "Cmcm (63)", "cell_ang": [[2.936, 0.0, 0.0], [1.468, 5.29, 0.0], [0.0, 0.0, 35.872]], "atoms_ang": ["Ti 2.936 2.655 0.095", "Ti 1.468 4.270 1.973", "Ti 1.468 1.433 2.322", "Ti 2.936 3.030 4.218", "Ti 2.936 0.209 4.552", "Ti 1.468 1.783 6.459", "Ti 2.936 4.291 6.777", "Ti 1.468 3.007 8.882", "Ti 2.936 0.520 8.882", "Ti 2.936 4.291 10.987", "Ti 1.468 1.783 11.305", "Ti 2.936 0.209 13.212", "Ti 2.936 3.030 13.546", "Ti 1.468 1.433 15.442", "Ti 1.468 4.270 15.791", "Ti 2.936 2.655 17.669", "Ti 1.468 0.208 18.030", "Ti 1.468 3.883 19.909", "Ti 2.936 1.430 20.258", "Ti 2.936 5.123 22.154", "Ti 1.468 2.654 22.487", "Ti 2.936 1.080 24.395", "Ti 2.936 3.862 24.713", "Ti 1.468 2.343 26.818", "Ti 1.468 5.146 26.818", "Ti 2.936 3.862 28.923", "Ti 2.936 1.080 29.241", "Ti 1.468 2.654 31.148", "Ti 2.936 5.123 31.482", "Ti 2.936 1.430 33.378", "Ti 1.468 3.883 33.727", "Ti 1.468 0.208 35.605"]}, "run_times": ["r²SCAN relaxation of the perfect crystal, in the DFT code (2 atoms): 17 s on 8 vCPUs (AMD EPYC).", "a search of a boundary's structures on the learned potential PET-MAD (32 atoms): 67 s on 16 vCPUs (AMD EPYC).", "r²SCAN relaxation of a fault, with single points of it and of the perfect crystal, in the DFT code (32 atoms): 3,019 s on 16 vCPUs (Intel Xeon).", "PBEsol search for the perfect crystal's volume, in the DFT code (2 atoms): 5 s on 8 vCPUs (AMD EPYC).", "PBEsol single points on r²SCAN's structures, in the DFT code (32 atoms): 258 s on 16 vCPUs (AMD EPYC).", "RPBE search for the perfect crystal's volume, in the DFT code (2 atoms): 7 s on 8 vCPUs (AMD EPYC).", "RPBE single points on r²SCAN's structures, in the DFT code (32 atoms): 432 s on 16 vCPUs (Intel Xeon 6975P-C).", "LDA search for the perfect crystal's volume, in the DFT code (2 atoms): 5 s on 8 vCPUs (AMD EPYC).", "LDA single points on r²SCAN's structures, in the DFT code (32 atoms): 355 s on 16 vCPUs (Intel Xeon 6975P-C)."]}